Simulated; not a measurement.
{"formula": "GdCrS3", "space_group": "Pnma", "property": "magnetic ground state among collinear orders", "method": {"name": "r²SCAN", "program": "dft", "known_error": "On insulators without a U in our tests, it told rightly whether a magnet has a net moment or is an antiferromagnet in 124 of 135, missed measured ordered moments by 0.4 μB on average, and gave an order to 9 of 22 that really have none. Its competing phases and elements may have used any of our builds. Put on one zero, their energies agreed within 0.13 meV per atom in nine of ten, but about one magnetic run in fifty ended in another state."}, "notes": ["The moments are spins alone, and a site's is that within a sphere whose radius is about 0.4 of its atom's shortest bond.", "A label such as S1 counts that element's sites, in the structure's order."], "caution": "Some of these results are doubtful; see the notes after them.", "structure": {"cell": {"a": 7.646, "b": 3.728, "c": 12.942}, "sites": [["Gd", "4c", 0.0906, 0.25, 0.1715], ["Cr", "4c", 0.3444, 0.25, 0.9495], ["S", "4c", 0.1932, 0.25, 0.7894], ["S", "4c", 0.3403, 0.25, 0.5069], ["S", "4c", 0.4844, 0.25, 0.1122]], "relaxed_in": "r²SCAN", "starting_structure": "a guess, made by putting other elements into another crystal's structure, and relaxing or resizing it with learned potentials"}, "values": {"magnetic_order": "antiferromagnetic", "kind_of_order_is_decided_in_this_method": false, "net_moment_μB_per_formula_unit": 0.0, "site_moments_μB": {"Gd": [7.0, -7.0], "Cr": [2.68, -2.68], "S1": [0.06, -0.06], "S3": [0.05, -0.05]}, "list_of_orders": [{"order": "spins opposed in none of the Cr–Cr pairs at 3.43 Å, none at 5.73 Å, all at 6.46 Å and all of the Gd–Gd pairs at 4.38 Å", "energy_meV_per_magnetic_atom": -0.2}, {"order": "parallel spins", "energy_meV_per_magnetic_atom": 0}, {"order": "spins opposed in none of the Cr–Cr pairs at 3.43 Å, all at 5.73 Å, half at 6.46 Å and half of the Gd–Gd pairs at 4.38 Å", "energy_meV_per_magnetic_atom": 0.4}, {"order": "the ground state's order (spins opposed in all of the Cr–Cr pairs at 3.43 Å, all at 5.73 Å, none at 6.46 Å and none of the Gd–Gd pairs at 4.38 Å)", "energy_meV_per_magnetic_atom": 0.8}, {"order": "Cr opposed to Gd", "energy_meV_per_magnetic_atom": 3.6}]}, "ground_state": {"method": "r²SCAN", "program": "dft", "energy_above_hull_meV_per_atom": 11}, "notes_on_the_results": {"notes": ["By their coarse meshes of k-points, the list's energies can be several meV off.", "The magnetic order is undecided, since the lowest states are too close to rank with confidence. One of them has a net moment of 6.5 μB per formula unit, and the values are for another. Cr spins are opposed in all of the Cr–Cr pairs at 3.29 Å and in none at 3.73 Å. Gd spins are parallel out to 4.33 Å, and opposed in all of the Gd–Gd pairs at 5.01 Å and in none at 5.71 Å.", "This is the lowest state found from 53 collinear starts. The list's distances and energies, per Gd or Cr atom, are from rougher runs with fewer k-points, on the structure relaxed from parallel spins. With the two compared states relaxed and with the full k-points, this state lies 10.7 meV per Gd or Cr atom below parallel spins. The order that is lowest in the list has no final run to set against this one, so the pattern of the opposed spins is in doubt. In the rougher runs, an opposed order at +1.6 meV per Gd or Cr atom has a gap in r²SCAN that is 0.18 eV wider than parallel spins'. The list leaves out further states, from +0.6 up.", "This order ends lower than in the list, after a relaxation that strains the crystal by up to 2.8% and shifts atoms by up to 0.11 Å.", "Without a U, the gap in r²SCAN of a compound with moments on an open d shell can be several times too narrow."]}}